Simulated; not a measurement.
{"material": "P4/mbm Nb₃Si₂(110) on Pm-3m Ca₃BiN(110)", "family": "metals on semiconductors and insulators", "design": {"substrate": "Ca3BiN", "film": "Nb3Si2", "fit": 1}, "method": "One abrupt interface between two stoichiometric slabs in vacuum, at 0 K, with the film strained to the substrate. Indices are on the axes of each space group's standard setting. Each crystal was relaxed beforehand in r²SCAN+rVV10 in VASP. The learned potential PET-MAD ranked its faces and endings, and with D3 chose the arrangement, and but for magnetic metals and some other magnets set the film's thinning and inner displacements and each slab's far face, which DFT holds as they are. r²SCAN+rVV10 in our DFT code (PAW, 480 eV, dipole correction) relaxed up to 6 Å on each side of the interface, and the same atoms of each slab alone, for up to three pairs of endings. The values are those of the pair with the highest work of separation less the cost of its two cuts, which is the potential's. Band edges are those of the unstrained bulk crystals in HSE06, plus any spin–orbit shift, lined up by the atoms' potentials in each slab's middle, and followed to the interface along any field there. The spin–orbit shifts of Ca₃BiN are HSE06's own, on that build. They're how far the whole zone's edges move, against the mean potential, when the coupling is turned on.", "check_against_measurements": {"summary": "The barriers were compared with published measurements on 249 pairs, whatever face was measured and with a pair's two barriers related by its measured gap, and were 0.45 eV off for electrons and 0.53 for holes (root mean square), with the largest misses on wide gaps. Their differences between two substrates under one metal beat predicting none, though for electrons only narrowly without the gaps of over 5 eV, but those between two metals on one substrate didn't: they were 0.44 eV off against 0.38, though 70% of those measured at 0.2 eV or more had the right sign. The works were compared with those of 62 pairs, mostly from liquid drops on ceramics or glass and then raised by 28% (the median by which the solid metals' calculated surface energies exceed their liquids' measured surface tensions), and were 0.76 J/m² too high on average, most of all on nitrides, SiC and diamond, and their differences were worse than predicting none (1.04 against 0.54 J/m²). The dipole is unchecked. Where two metals' barriers were calculated to differ by 0.65 eV or more, the measured difference was typically a third of that, so a ranking of metals is the calculation's, and may not hold in real contacts. The 25 electron barriers that were calculated at 0.6 eV or less, with 1.5 eV or more for holes, were 0.5 eV too low on average. About a fifth of the library was added after this comparison: most of its magnets, ordered alloys and semimetals, every crystal of over 24 atoms, and those with Pr, Nd or a noble gas. Eleven electron barriers with those metals, seven of them Cr's, were then 0.77 eV off, or 0.43 without Cr on BN, which was 2.2 eV too low. Three more were stopped unfinished.", "properties": {"electron barrier": {"bar": "missed, with an error in a change of substrate of 0.63 eV, against a bar of 0.40 and 1.31 for predicting no change", "least_change_taken_as_resolved": "0.65 eV"}, "hole barrier": {"bar": "missed, with an error in a change of substrate of 0.80 eV, against a bar of 0.40 and 1.71 for predicting no change", "least_change_taken_as_resolved": "0.8 eV"}}, "failed": {"a barrier's change between two metals on one substrate": "an error of 0.44 eV, against a bar of 0.40 and 0.38 for predicting no change", "work of separation": "an error in a change of 1.04 J/m², against a bar of 0.45 and 0.54 for predicting no change"}}, "known_limit": "Against measurements of liquid metals on crystals with a gap, this method's works of separation did worse than predicting no change. They are those of ideal, clean faces, and can be many times the measured ones, above all on diamond, SiC and nitrides.", "warnings": ["Nothing tests how far the two crystals would react in time, or whether this interface could be grown. Other faces, endings or oxygen contents can give very different values."], "caution": "Some of these results are doubtful; see the notes after them.", "substrate": {"formula": "Ca3BiN", "space_group": "Pm-3m", "lattice_lengths_A": [4.877, 4.877, 4.877], "face": "(110)", "cells_in_the_ending": 1, "outer_planes_before_relaxing": "Ca, CaBiN at 1.7 Å (the cut goes through a plane of Ca₂, and leaves it partly filled, with Ca)", "on_the_relaxed_bare_face": "each element's outermost atom lies at a depth of 0.0 Å for Ca, 1.3 Å for Bi and 1.4 Å for N", "hse06_gap_eV": 0.6, "r2scan_rvv10_gap_without_spin_orbit_coupling_eV": 0.7, "spin_orbit_coupling_included": true, "bare_ionisation_energy_eV": 1.74, "bare_electron_affinity_eV": 1.14}, "film": {"formula": "Nb3Si2", "space_group": "P4/mbm", "lattice_lengths_A": [6.72, 6.72, 3.497], "face": "(110)", "cells_in_the_ending": 1, "outer_planes_before_relaxing": "NbSi, Si at 1.2 Å, Nb at 1.6 Å, Nb₂ at 2.4 Å (the cut goes through a plane of Nb₂Si₂, and leaves it partly filled, with NbSi)", "on_the_relaxed_bare_face": "each element's outermost atom lies at a depth of 0.0 Å for Si and 0.3 Å for Nb", "note": "The lattice lengths are the unstrained crystal's, and the bare levels the strained film's.", "bare_work_function_eV": 4.51}, "fit": "2 cells of Nb₃Si₂(110) on 2 of Ca₃BiN(110), with [001] along [1-10], in 67.3 Å² and 130 atoms; the film is strained by +2.6% and −1.4% in the plane and −0.3% along its normal", "values": {"electron_barrier_eV": 0.58, "hole_barrier_eV": 0.02, "work_of_separation_J_per_m2": 1.81, "shortest_distance_across_A": 1.9, "interface_dipole_eV": 2.78}, "standard_errors": {}, "definitions": {"electron_barrier_eV": "The substrate's conduction edge less the Fermi level.", "hole_barrier_eV": "The Fermi level less the substrate's valence edge.", "work_of_separation_J_per_m2": "The energy to part the interface into two relaxed slabs, with the film still strained.", "shortest_distance_across_A": "The shortest distance between an atom of the substrate and one of the film.", "interface_dipole_eV": "How far joining raises the film's levels against the substrate's, from where a common vacuum level puts them."}, "search": ["the learned potential PET-MAD, with D3's dispersion, relaxed 32 placings of 3 pairs of endings, and has a work of separation of 2.07 J/m² for this one", "Ca₃BiN ends, before relaxing and in one cell of its face, in Ca, CaBiN at 1.7 Å (the cut goes through a plane of Ca₂, and leaves it partly filled, with Ca)", "Nb₃Si₂ ends, before relaxing and in one cell of its face, in NbSi, Si at 1.2 Å, Nb at 1.6 Å, Nb₂ at 2.4 Å (the cut goes through a plane of Nb₂Si₂, and leaves it partly filled, with NbSi)"], "other_endings": null, "bonding": "shortest distance across 1.90 Å (Nb–N, the film's atom first); contacts within 1.17 times their covalent radii and 0.7 Å of both atoms' shortest: Nb–N 1.5 per nm² at 1.90 Å, Si–Ca 8.9 per nm² at 3.06–3.30 Å, Nb–Ca 8.9 per nm² at 3.09–3.65 Å, Nb–Bi 1.5 per nm² at 3.38 Å", "structure": {"cell_A": [[0.0, 6.897, 0.0], [-9.754, 0.0, 0.0], [0.0, 0.0, 51.84]], "symbols": "Ca Ca Bi N Ca Ca Ca Bi N Ca Ca Ca Bi N Ca Ca Ca Bi N Ca Ca Ca Bi N Ca Ca Ca Bi N Ca Ca Ca Bi N Ca Ca Ca Bi N Ca Ca Ca Bi N Ca Ca Ca Bi N Ca Ca Ca Bi N Ca Ca Ca Bi N Ca Ca Ca Bi N Ca Ca Ca Bi N Ca Nb Si Si Nb Nb Nb Nb Si Nb Nb Si Si Si Nb Nb Nb Nb Si Nb Nb Si Si Si Nb Nb Nb Nb Si Nb Si Nb Si Si Nb Nb Nb Nb Si Nb Nb Si Si Si Nb Nb Nb Nb Si Nb Nb Si Si Si Nb Nb Nb Nb Si Nb Si", "substrate_atoms": 70, "positions_from_the_learned_potential_A": [[-2.44, 5.34, 6.8], [-4.88, 3.28, 8.12], [-4.88, 6.81, 8.15], [-2.44, 3.6, 8.16], [-2.44, 1.62, 9.68], [-2.44, 5.09, 9.99], [-4.88, 0.01, 11.57], [-4.88, 3.4, 11.59], [-2.44, 0.01, 11.59], [-2.44, 5.17, 13.28], [-2.44, 1.72, 13.28], [-4.88, 3.45, 15.0], [-4.88, 0.0, 15.0], [-2.44, 3.45, 15.0], [-2.44, 1.72, 16.73], [-2.44, 5.17, 16.73], [-4.88, 0.0, 18.45], [-4.88, 3.45, 18.45], [-2.44, 0.0, 18.45], [-2.44, 5.17, 20.18], [-2.44, 1.72, 20.18], [-4.88, 3.45, 21.9], [-4.88, 0.0, 21.9], [-2.44, 3.45, 21.9], [-2.44, 1.72, 23.63], [-2.44, 5.17, 23.63], [-4.9, 6.89, 25.32], [-4.92, 3.45, 25.35], [-2.45, 6.9, 25.31], [-2.5, 5.16, 26.98], [-2.49, 1.73, 26.98], [-2.45, 1.71, 30.33], [-4.86, 6.89, 28.7], [-2.46, 3.45, 28.76], [-2.46, 5.18, 30.33], [-7.32, 5.34, 6.8], [-9.75, 3.28, 8.12], [-0.0, 6.81, 8.15], [-7.32, 3.6, 8.16], [-7.31, 1.62, 9.68], [-7.31, 5.09, 9.99], [-9.75, 0.01, 11.57], [-0.0, 3.4, 11.59], [-7.32, 0.01, 11.59], [-7.32, 5.17, 13.28], [-7.32, 1.72, 13.28], [0.0, 3.45, 15.0], [0.0, 0.0, 15.0], [-7.32, 3.45, 15.0], [-7.32, 1.72, 16.73], [-7.32, 5.17, 16.73], [0.0, 0.0, 18.45], [0.0, 3.45, 18.45], [-7.32, 0.0, 18.45], [-7.32, 5.17, 20.18], [-7.32, 1.72, 20.18], [0.0, 3.45, 21.9], [0.0, 0.0, 21.9], [-7.32, 3.45, 21.9], [-7.32, 1.72, 23.63], [-7.32, 5.17, 23.63], [-9.73, 6.9, 25.28], [-9.73, 3.45, 25.34], [-7.31, 0.0, 25.37], [-7.27, 5.24, 27.18], [-7.28, 1.65, 27.18], [-0.04, 3.45, 28.73], [-0.06, 0.0, 28.52], [-7.27, 3.45, 28.9], [-4.85, 3.42, 28.87], [-8.32, 3.46, 44.8], [-6.4, 1.73, 45.04], [-0.45, 1.73, 44.05], [-5.31, 3.46, 43.42], [-2.88, 1.74, 42.8], [-7.75, 1.73, 42.71], [-0.5, 3.46, 42.03], [-5.3, 1.74, 41.58], [-3.64, 3.46, 40.37], [-7.02, 3.46, 40.36], [-1.7, 1.74, 40.43], [-9.01, 1.74, 40.41], [-5.34, 1.74, 39.22], [-0.47, 3.46, 38.8], [-7.78, 1.74, 38.05], [-2.9, 1.74, 38.05], [-5.35, 3.46, 37.31], [-0.47, 1.74, 36.88], [-8.52, 3.46, 35.72], [-2.18, 3.46, 35.74], [-6.56, 1.7, 35.69], [-4.13, 1.72, 35.68], [-0.49, 1.78, 34.53], [-5.38, 3.46, 34.12], [-2.95, 1.74, 33.35], [-7.77, 1.72, 33.35], [-0.45, 3.46, 32.63], [-5.32, 1.91, 31.99], [-7.31, 3.46, 30.82], [-9.13, 1.62, 31.09], [-8.32, 0.01, 44.8], [-6.4, 5.18, 45.04], [-0.45, 5.18, 44.05], [-5.31, 0.01, 43.42], [-2.88, 5.19, 42.8], [-7.75, 5.18, 42.71], [-0.5, 0.01, 42.03], [-5.3, 5.18, 41.58], [-3.64, 0.01, 40.37], [-7.02, 0.01, 40.36], [-1.7, 5.19, 40.43], [-9.01, 5.19, 40.41], [-5.34, 5.19, 39.22], [-0.47, 0.01, 38.8], [-7.78, 5.19, 38.05], [-2.9, 5.19, 38.05], [-5.35, 0.01, 37.31], [-0.47, 5.19, 36.88], [-8.55, 0.01, 35.73], [-2.15, 0.01, 35.74], [-6.56, 5.22, 35.69], [-4.13, 5.21, 35.68], [-0.49, 5.14, 34.53], [-5.31, 0.01, 33.95], [-2.95, 5.18, 33.35], [-7.77, 5.21, 33.35], [-0.48, 0.01, 32.77], [-5.32, 5.02, 31.99], [-7.07, 0.01, 31.14], [-9.13, 5.29, 31.08]], "relaxed_positions_A": [[-2.44, 5.34, 6.8], [-4.88, 3.28, 8.12], [-4.88, 6.81, 8.15], [-2.44, 3.6, 8.16], [-2.44, 1.62, 9.68], [-2.44, 5.09, 9.99], [-4.88, 0.01, 11.57], [-4.88, 3.4, 11.59], [-2.44, 0.01, 11.59], [-2.44, 5.17, 13.28], [-2.44, 1.72, 13.28], [-4.88, 3.45, 15.0], [-4.88, 0.0, 15.0], [-2.44, 3.45, 15.0], [-2.44, 1.72, 16.73], [-2.44, 5.17, 16.73], [-4.88, 0.0, 18.45], [-4.88, 3.45, 18.45], [-2.44, 0.0, 18.45], [-2.44, 5.17, 20.18], [-2.44, 1.72, 20.18], [-4.88, 3.45, 21.9], [-4.88, 0.0, 21.9], [-2.44, 3.45, 21.9], [-2.44, 1.72, 23.63], [-2.44, 5.17, 23.63], [-4.89, 6.9, 25.32], [-4.91, 3.45, 25.34], [-2.44, 6.9, 25.3], [-2.48, 5.17, 26.98], [-2.48, 1.72, 26.98], [-2.49, 1.71, 30.32], [-4.87, 6.9, 28.69], [-2.46, 3.45, 28.76], [-2.49, 5.18, 30.32], [-7.32, 5.34, 6.8], [-9.75, 3.28, 8.12], [-0.0, 6.81, 8.15], [-7.32, 3.6, 8.16], [-7.31, 1.62, 9.68], [-7.31, 5.09, 9.99], [-9.75, 0.01, 11.57], [-0.0, 3.4, 11.59], [-7.32, 0.01, 11.59], [-7.32, 5.17, 13.28], [-7.32, 1.72, 13.28], [0.0, 3.45, 15.0], [0.0, 0.0, 15.0], [-7.32, 3.45, 15.0], [-7.32, 1.72, 16.73], [-7.32, 5.17, 16.73], [0.0, 0.0, 18.45], [0.0, 3.45, 18.45], [-7.32, 0.0, 18.45], [-7.32, 5.17, 20.18], [-7.32, 1.72, 20.18], [0.0, 3.45, 21.9], [0.0, 0.0, 21.9], [-7.32, 3.45, 21.9], [-7.32, 1.72, 23.63], [-7.32, 5.17, 23.63], [-9.74, 6.89, 25.29], [-9.73, 3.45, 25.35], [-7.31, -0.0, 25.37], [-7.29, 5.25, 27.16], [-7.29, 1.65, 27.16], [-0.04, 3.45, 28.73], [-0.06, -0.0, 28.55], [-7.25, 3.45, 28.9], [-4.84, 3.44, 28.79], [-8.32, 3.46, 44.88], [-6.39, 1.74, 45.12], [-0.45, 1.74, 44.12], [-5.31, 3.46, 43.49], [-2.87, 1.74, 42.88], [-7.75, 1.74, 42.78], [-0.49, 3.46, 42.1], [-5.29, 1.74, 41.66], [-3.64, 3.47, 40.45], [-7.02, 3.46, 40.44], [-1.7, 1.74, 40.5], [-9.01, 1.74, 40.48], [-5.34, 1.74, 39.29], [-0.46, 3.46, 38.87], [-7.78, 1.74, 38.13], [-2.9, 1.74, 38.12], [-5.34, 3.46, 37.38], [-0.46, 1.74, 36.96], [-8.53, 3.46, 35.78], [-2.17, 3.46, 35.81], [-6.57, 1.71, 35.75], [-4.12, 1.73, 35.74], [-0.49, 1.77, 34.58], [-5.39, 3.46, 34.19], [-2.94, 1.74, 33.38], [-7.77, 1.71, 33.39], [-0.47, 3.46, 32.7], [-5.29, 1.93, 32.04], [-7.3, 3.46, 30.8], [-9.15, 1.64, 31.12], [-8.32, 0.01, 44.88], [-6.39, 5.19, 45.12], [-0.45, 5.19, 44.12], [-5.31, 0.01, 43.49], [-2.87, 5.19, 42.88], [-7.75, 5.19, 42.78], [-0.49, 0.01, 42.1], [-5.29, 5.19, 41.66], [-3.64, 0.02, 40.45], [-7.02, 0.02, 40.44], [-1.7, 5.19, 40.5], [-9.01, 5.19, 40.48], [-5.34, 5.19, 39.29], [-0.46, 0.02, 38.87], [-7.78, 5.19, 38.13], [-2.9, 5.19, 38.12], [-5.34, 0.01, 37.38], [-0.46, 5.19, 36.96], [-8.55, 0.02, 35.8], [-2.14, 0.02, 35.79], [-6.57, 5.22, 35.75], [-4.12, 5.2, 35.74], [-0.49, 5.16, 34.58], [-5.31, 0.02, 34.06], [-2.94, 5.19, 33.38], [-7.77, 5.22, 33.39], [-0.48, 0.01, 32.82], [-5.29, 5.0, 32.04], [-7.06, 0.01, 31.26], [-9.15, 5.29, 31.11]], "largest_force_eV_per_A": 0.033}, "notes_on_the_results": {"warnings": ["Ca₃BiN's bare levels, and so the dipole, are those of its partly filled plane, and may be far from a real surface's. So may the line-up, where the crystals hardly bond.", "The joined cell has rearranged, moving an atom of Ca in Ca₃BiN by 3.5 Å, and another search could end elsewhere.", "The crystals have begun to react or mix, and the values include that. These atoms have lost at least half of their shortest bonds to their own crystal, and are bonded to the other: 1 Ca of Ca₃BiN (from N to Nb).", "The comparison with measurements had no search of the whole zone, and took every spin–orbit shift from r²SCAN, so it doesn't test how the edges of Ca₃BiN are found here."], "why_null": "Values of other_endings that aren't known to be sound are left out."}, "run_times": ["structure search with the learned potential PET-MAD and D3 (130 atoms): 297 s on 16 vCPUs (AMD EPYC).", "r²SCAN+rVV10 potentials and edges of a bulk crystal in our DFT code (5 atoms): 5 s on 16 vCPUs (AMD EPYC).", "HSE06 band edges of a bulk crystal in our DFT code (5 atoms): 7 s on 16 vCPUs (AMD EPYC).", "r²SCAN+rVV10 relaxation of a slab in our DFT code, 7 runs (60 to 130 atoms): 51 to 381 s each on 16 vCPUs (AMD EPYC).", "r²SCAN+rVV10 single point of a slab in our DFT code, 3 runs (130 atoms): 230 to 491 s each on 60 vCPUs (AMD EPYC).", "r²SCAN+rVV10 single point of a slab in our DFT code, 4 runs (60 to 70 atoms): 44 to 121 s each on 16 vCPUs (AMD EPYC).", "HSE06 band edges of Ca₃BiN, at listed points and over the zone, in our DFT code (5 atoms): 8 s on 16 vCPUs (AMD EPYC).", "HSE06 band edges of Ca₃BiN over the zone, without and with spin–orbit coupling, each started from r²SCAN, in our DFT code (5 atoms): 58 s on 16 vCPUs (Intel Xeon)."]}